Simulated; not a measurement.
{"formula": "KGdSiTe4", "space_group": "P2_1", "property": "orbital make-up of the electronic states", "method": {"name": "r²SCAN+rVV10, with Löwdin's projections of the states", "program": "our DFT code", "known_error": "In our tests on 61 crystals, our DFT code and VASP agreed within 0.05 eV on a centre and 1 point on a share nine times in ten, but another choice of orbitals often changes a share by 10 to 60% of itself, and typically moves a centre by 0.1 eV, or by 0.3 for an early metal's d and 0.7 for a metal's p."}, "notes": ["Our DFT code projects the states on free atoms' orbitals, made orthogonal by Löwdin's method, and our own script averages over energy, so counts and shares are approximate.", "A shell's centre is the mean energy of the middle 80% of its filled states, over all its element's atoms, and its marks are the means around their 10% and 90% points. Its count includes its share of the bonds, so a formally empty shell has one too.", "r²SCAN puts Gd's filled 4f states about 3 eV too high, and its empty ones too low.", "The shares of the highest filled and the lowest empty state are means over any states that are degenerate with them. Those within 0.3 eV can differ, since a flatter band nearby can outweigh that state.", "The rest of the states lies in shells that aren't named, such as most elements' outer s, or in no orbital, as between the atoms. Most metals' empty p shells aren't projected on, so their neighbours' counts and shares take in part of that weight.", "The d shell of Gd is wide enough to take in part of the neighbours' states, so its weight in the filled states can be too high.", "These states are calculated without spin–orbit coupling, which would split Gd 4f and Te 5p.", "The remaining notes are on the crystal's structure and ground state.", "The gap in r²SCAN+rVV10 is typically 20 to 30% too narrow, by our tests.", "With spin–orbit coupling a gap in r²SCAN+rVV10 is usually too narrow, so it needn't be nearer the real one than the gap without.", "r²SCAN+rVV10 can choose the wrong magnetic order, or give one to a crystal that really has none."], "caution": "The crystal's structure or ground state is in some doubt; see the notes after the results.", "values": {"filled_shells": {"K 3p": {"electrons_per_atom": 6.0, "centre_eV": -13.97, "lower_mark_eV": -14.0, "upper_mark_eV": -13.9}, "Gd 5d": {"electrons_per_atom": 1.8, "centre_eV": null, "lower_mark_eV": null, "upper_mark_eV": -0.6}, "Gd 4f": {"electrons_per_atom": 7.1, "centre_eV": -5.24, "lower_mark_eV": -5.3, "upper_mark_eV": -5.2}, "Si 3p": {"electrons_per_atom": 2.5, "centre_eV": null, "lower_mark_eV": null, "upper_mark_eV": -2.1}, "Te 5s": {"electrons_per_atom": 1.8, "centre_eV": -10.41, "lower_mark_eV": -11.9, "upper_mark_eV": -6.4}, "Te 5p": {"electrons_per_atom": 4.5, "centre_eV": -1.87, "lower_mark_eV": -4.2, "upper_mark_eV": -0.5}}, "shares_within_0.3_eV_of_the_valence_band_top_percent": {"Te 5p": 90, "Gd 5d": 5, "Gd 4f": 1, "Si 3p": 1, "the rest": 3}, "shares_within_0.3_eV_of_the_conduction_band_bottom_percent": {"Gd 5d": 35, "Te 5p": 24, "Gd 4f": 12, "Si 3p": 1, "Te 5s": 1, "the rest": 27}, "shares_of_the_highest_filled_state_percent": {"Te 5p": 89, "Gd 5d": 5, "Gd 4f": 2, "Si 3p": 1, "the rest": 3}, "shares_of_the_lowest_empty_state_percent": {"Gd 5d": 35, "Te 5p": 25, "Te 5s": 1, "the rest": 39}, "other_spins_edge_below_the_valence_band_top_eV": 0.02, "other_spins_edge_above_the_conduction_band_bottom_eV": 0.18, "top_and_bottom_have_opposite_spins": true}, "structure": {"cell": {"a": 7.189, "b": 7.546, "c": 9.318, "beta": 107.84}, "sites": [["K", "2a", 0.2381, 0, 0.0578], ["Gd", "2a", 0.2332, 0.9982, 0.5533], ["Si", "2a", 0.2187, 0.4597, 0.3224], ["Te", "2a", 0.0124, 0.735, 0.2865], ["Te", "2a", 0.0395, 0.7222, 0.731], ["Te", "2a", 0.4185, 0.4539, 0.1473], ["Te", "2a", 0.432, 0.3945, 0.585]], "relaxed_in": "r²SCAN+rVV10", "starting_structure": "a guess, made by putting other elements into another crystal's structure, and relaxing or resizing it with learned potentials"}, "ground_state": {"method": "r²SCAN+rVV10", "program": "our DFT code", "energy_above_hull_meV_per_atom": 10, "magnetic_order": "ferromagnetic", "kind_of_order_is_decided_in_this_method": false}, "notes_on_the_results": {"notes": ["Part of Gd 5d lies far down, among the s bands, which pull its lower mark down to −9.3 eV, and can pull its centre too, which comes out at −2.49 eV, so neither is given as a value.", "Part of Si 3p lies far down, among the s bands, which pull its lower mark down to −10.6 eV, and can pull its centre too, which comes out at −4.92 eV, so neither is given as a value.", "Energies are from the valence-band top, and states are counted down to −12 eV, or −17 for K 3p, Gd 5d, Si 3p, Te 5s and Te 5p. A shell may have gaps between its marks, so its centre is a mean and needn't be a level. Weight in a distant band can pull a mark far out, and the centre too.", "The highest energy at which K 3p holds most of the states is −13.91 eV, and the next band begins 1.55 eV above that.", "The remaining notes are on the crystal's structure and ground state.", "The magnetic order is undecided, since the lowest states are too close to rank with confidence.", "The gap depends on the order: in r²SCAN+rVV10 and on the same k-points, another state, with opposed spins and no net moment, has a gap that is 0.10 eV wider."]}, "run_times": {"this_property": ["Our DFT code, r²SCAN+rVV10 single point with density of states (14 atoms, 48 k-points, 448-point k-mesh for the density of states, spin-polarised): 3.6 min on 16 vCPUs (AMD EPYC)."]}}